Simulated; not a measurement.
{"formula": "Ti3Mn3SiAs2", "space_group": "P-62m", "property": "magnetic ground state among collinear orders", "method": {"name": "r²SCAN", "program": "dft", "known_error": "On metals of V to Ni other than oxides and halides in our tests, it told rightly whether a magnet has a net moment or is an antiferromagnet in 82 of 96, made strong magnets' net moments 14% too large on average, and gave moments to 13 of 22 that have no magnetic order. Its competing phases and elements may have used any of our builds. Put on one zero, their energies agreed within 0.13 meV per atom in nine of ten, but about one magnetic run in fifty ended in another state."}, "notes": ["The moments are spins alone, and a site's is that within a sphere whose radius is about 0.4 of its atom's shortest bond.", "Moments that are too large can reverse the polarisation's sign, as they do in iron.", "In our tests r²SCAN made most magnetic metals' net moments too large, a few by over half. A weak moment can be several times too large, and even a large one may not be real.", "r²SCAN's large moments on Mn made several metals' volumes over 5% too large in our tests."], "caution": "Some of these results are doubtful; see the notes after them.", "values": {"magnetic_order": "ferrimagnetic", "kind_of_order_is_decided_in_this_method": true, "net_moment_μB_per_formula_unit": 7.67, "magnetisation_T": 0.68, "site_moments_μB": {"Ti": -0.55, "Mn": 3.17, "Si": -0.05}, "spin_polarisation_at_fermi_level_percent": -17, "list_of_orders": [{"order": "parallel spins on Mn with Ti opposed", "energy_meV_per_magnetic_atom": 0}, {"order": "spins opposed in none of the Mn–Mn pairs at 2.74 Å, half at 3.63 Å and none at 4.33 Å", "energy_meV_per_magnetic_atom": 17.4}, {"order": "spins opposed in none of the Mn–Mn pairs at 2.74 Å, none at 3.63 Å and 2/3 at 4.33 Å", "energy_meV_per_magnetic_atom": 41}, {"order": "spins opposed in 2/3 of the Mn–Mn pairs at 2.74 Å, none at 3.63 Å and 1/3 at 4.33 Å", "energy_meV_per_magnetic_atom": 53}]}, "structure": {"cell": {"a": 6.48, "c": 3.635}, "sites": [["Ti", "3f", 0.4128, 0, 0], ["Mn", "3g", 0.7556, 0, 0.5], ["Si", "1a", 0, 0, 0], ["As", "2d", "1/3", "2/3", 0.5]], "relaxed_in": "r²SCAN", "starting_structure": "a guess, made by putting other elements into another crystal's structure, and relaxing or resizing it with learned potentials"}, "ground_state": {"method": "r²SCAN", "program": "dft", "energy_above_hull_meV_per_atom": 0}, "notes_on_the_results": {"notes": ["By their coarse meshes of k-points, the list's energies can be several meV off.", "The polarisation is averaged over about 0.1 eV, and is negative since it favours the minority spin.", "This is the lowest state found from 11 collinear starts. The list's distances and energies, per Mn, are from rougher runs with fewer k-points, on the structure relaxed from parallel spins. With the two compared states relaxed and with the full k-points, the best other state of short period whose large spins aren't parallel (spins opposed in none of the pairs at 2.74 Å, none at 3.63 Å and 2/3 at 4.33 Å) lies 26 meV per Mn higher. An order that turns over less often, as with two layers up and two down, or unevenly, as with one spin in four, lies closer to parallel spins, at +11.7 meV per Mn with the full k-points, but isn't counted as the best other state. The list leaves out further states, from +87 up.", "The best other state, which lay at +41 meV per Mn in the rougher runs, has relaxed into a structure that differs from the ground state's by a strain of up to 2.1% and shifts of up to 0.06 Å. A start with parallel spins that is relaxed from there reaches no clearly lower form."]}}